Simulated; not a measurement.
{"formula": "Li3BaReN3", "space_group": "R-3", "property": "band gap", "method": {"name": "HSE06, without phonons or spin–orbit coupling, but for the values that name the coupling", "program": "dft", "known_error": "In our tests on 150 semiconductors to which it gave 1 to 4 eV, HSE06 missed the measured gap by 0.3 eV on average, and was up to about 1 eV too narrow in ionic ones."}, "notes": ["HSE06's band edges were sought on its k-mesh, at points where the ground state's bands lie at or near their edges, and where its own levels pointed to a narrower gap. So a place that symmetry doesn't fix is usually taken from those bands, and is only rough.", "The change that spin–orbit coupling makes to the gap is from HSE06 made self-consistent with it.", "In our tests on 16 gaps under 4 eV, HSE06 with the coupling was 0.2 eV narrower than measured on average, and it can be 1 eV narrower in an ionic crystal.", "Coordinates of k are in the reciprocal axes of the conventional cell."], "structure": {"cell": {"a": 5.944, "c": 20.139}, "sites": [["Li", "18f", 0.0255, 0.3943, 0.3675], ["Ba", "6c", 0, 0, 0.1634], ["Re", "6c", 0, 0, 0.4372], ["N", "18f", 0.0049, 0.2955, 0.5971]], "relaxed_in": "r²SCAN", "starting_structure": "a guess, made by putting other elements into a structure that a learned potential had relaxed, and scaling its cell"}, "values": {"band_gap_eV": 1.46, "gap_type": "indirect", "valence_top_at": "near k = (0.28, 0.34, 0.86)", "conduction_bottom_at": "zone-boundary point k = (0.5, 0, 0.5)", "least_direct_gap_eV": 1.58, "least_direct_gap_at": "zone-boundary point k = (0, 0.5, 1)", "band_gap_with_spin_orbit_eV": 1.39, "least_direct_gap_with_spin_orbit_eV": 1.54}, "ground_state": {"method": "r²SCAN", "program": "dft", "energy_above_hull_meV_per_atom": 0, "band_gap_eV": 0.98, "band_gap_with_spin_orbit_eV": 0.92, "magnetic_order": "none"}, "run_times": {"this_property": ["HSE06 single point with band energies, 2 runs (16 atoms, bands at 3 k-points): 7 s (25 k-points) and 31 s (81 k-points) on 16 vCPUs.", "HSE06+SOC single point with band energies (16 atoms, 25 k-points, bands at 3 k-points): 2.5 min on 16 vCPUs (Intel Xeon).", "Together these used 50 vCPU-minutes."]}}